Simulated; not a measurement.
{"reaction": "W(CO)5 + Cl2 → WCl2(CO)5", "what": "Oxidative addition in the gas: the metal inserts into the Cl–Cl bond of Cl2.", "about": "One reaction of two uncharged molecules in the gas. The first is a precursor for atomic layer or chemical vapour deposition, a fragment of one or the product of its earlier exchanges, and the other a co-reactant, etchant, by-product or radical that it may meet. Such reactions run where doses overlap, and are only analogues of those on a surface. The reaction was listed by rule, so the same pair may react faster in another way, and its molecules may never have been made. Each is taken as a monomer, though some, such as BH3 and many of Al's, dimerise. Formulas show which atoms are joined, and no multiple bonds.", "method": {"program": "PySCF 2.15.1, in Gaussian basis sets with density fitting. Elements beyond Kr have scalar-relativistic core potentials, and lighter ones no relativity.", "search": "The learned potential OrbMol-v2 searched each molecule's shapes, conformers and spins. It sought the path from random guesses with the bonds half made, and by drawing the free molecules together, and followed each saddle down on both sides. Isomers of one complex are taken to interconvert freely.", "structures": "The lowest few forms of each molecule and the lowest path's saddles were relaxed in ωB97X-D3(BJ), in def2-TZVP with def2-SVP on C and H. So were that path's intermediates, and the reactants' complex and the deepest one where the potential binds them by over 34 kJ/mol, in one whole spin. That functional also gave the harmonic vibrations (by finite differences), the dipoles, the Mayer bond orders and the Hirshfeld charges, whose free atoms are spherical, spin-restricted Hartree–Fock ones.", "energies": "Single points on those structures in def2-TZVPD, with no counterpoise correction. ωB97M-V is the main method, and each molecule has the spin that is lowest in it. Open shells are unrestricted, and so is a singlet saddle, pair's complex or molecule with a partly filled d shell, where ωB97X-D3(BJ) finds that lower. Those states were tested for stability only in that functional, from which the others start. The d⁰ molecules of Cr, Ru and Os were tested too, unless a doubt says otherwise, but are taken as open shells only where all four functionals prefer that by 8 kJ/mol or more, since exact exchange favours it. Other singlet molecules are restricted and untested. r²SCAN has no exact exchange, and usually puts barriers too low. Spin–orbit coupling is left out, but for the levels of free O, OH and halogen atoms, which are from separate first-order PBE0 runs in our DFT code.", "CCSD(T)": "On restricted Hartree–Fock orbitals with a frozen core, in def2-TZVPP, plus MP2's change on going to def2-QZVPP. It isn't extrapolated to a complete basis. Transition metals' outer s and p shells, and the d shells of Ga to Br and In to I, are correlated in these valence bases with no counterpoise correction, which overbinds their saddles and complexes (by up to 26 kJ/mol, or 39%, in a few tests in MP2).", "thermal_terms": "Ideal gases at 1 bar, of rigid rotors with unscaled harmonic vibrations, each in one conformer. The entropy of modes under about 100 cm⁻¹ is damped by Grimme's formula. All the methods share these terms."}, "known_errors": ["Against measurements on small molecules, ωB97M-V missed three of our five marks. Its reaction enthalpies are off by 7 kJ/mol on average (8%) in 27 cases with no transition metal, which passed, and by 20 (24%) in 14 with one, which missed. Its 16 rates of abstraction are off threefold on average, which passed. Its 12 other rates are off twentyfold, and their changes between like cases by 106%, which missed. The worst are its only two of transition metals: Ti(NMe2)4 with NH3 is ten million times too slow, for no known reason, and Fe(CO)4 with H2, which changes spin, 20,000 times too fast. Its 20 activation energies are off by 7 kJ/mol (42%), which missed. In that order CCSD(T), which lacks that Ti case, is off by 6%, 16%, elevenfold, eightfold and 21%. Four more cases have no calculated rate. Nearly all the rates are of silanes and germanes, and none is of Mo, W, Ru, Rh or Ir, nor of an exchange between centres, a silylation, an addition to an oxo or a transfer of O.", "In 47 random cases with a rate, most of them small, a separate search from other random starts gave one over ten times higher in 1 (2%), by 300,000 times, and over ten times lower in 2.", "DFT refines only the potential's lowest saddle for a stage, unless that fails. "], "molecules": {"W(CO)5": {"spin": "singlet", "charges_e": ["W +0.13"], "dipole_D": 3.02, "symmetry_number": 4}, "Cl2": {"spin": "singlet", "reacting_bonds": ["Cl–Cl 1.98 Å, order 1.10"], "charges_e": ["Cl -0.00"], "dipole_D": 0.0, "symmetry_number": 2}, "WCl2(CO)5": {"spin": "singlet", "reacting_bonds": ["W–Cl 2.45 Å, order 0.86"], "charges_e": ["W +0.17"], "dipole_D": 4.63, "symmetry_number": 1}}, "the_parted_bond_in_the_product": "Cl–Cl 3.32 Å, order 0.00", "reaction_enthalpy_at_298_K_kJ_mol": {"ωB97M-V": -317.8, "PW6B95-D3(BJ)": -285.5, "PBE0-D3(BJ)": -283.2, "r²SCAN-D4": -286.0, "CCSD(T)": -307.8, "range": "34.6 kJ/mol, 12% of their mean size", "signs": "agree"}, "of_which_zero_point_kJ_mol": 4.4, "reaction_entropy_at_298_K_J_mol_K": -143.9, "ωB97M-V_reaction_free_energy_at_1_bar_kJ_mol": {"100 °C": -264.0, "200 °C": -249.6, "300 °C": -235.5, "400 °C": -221.6}, "doubts": ["A single product has to lose its energy in collisions, so at a reactor's low pressure the rate can be far lower, or the product may fall apart in another way.", "Some of these results are doubtful; see the notes after them."], "notes_on_the_results": {"doubts": ["Its highest saddle lies below the free reactants in electronic energy, where transition-state theory overstates the rate. No barrier was sought on the way into the complex before it."]}, "run_times": ["search over shapes, conformers and spins, with the learned potential OrbMol-v2, 3 runs (2 to 13 atoms): 12 to 97 s each on 4 vCPUs (AMD EPYC).", "ωB97X-D3(BJ) relaxations and vibrations, and single points in four functionals, in PySCF (11 atoms): 1,196 s on 8 vCPUs (AMD EPYC).", "ωB97X-D3(BJ) relaxations and vibrations, and single points in four functionals, in PySCF (2 atoms): 15 s on 4 vCPUs (Intel Xeon).", "ωB97X-D3(BJ) relaxations and vibrations, and single points in four functionals, in PySCF (13 atoms): 2,102 s on 16 vCPUs (AMD EPYC).", "search for a reaction's path, with the learned potential OrbMol-v2, 2 runs (13 atoms): 321 to 379 s each on 16 vCPUs (AMD EPYC, Intel Xeon).", "ωB97X-D3(BJ) saddle search and vibrations, and single points in four functionals, in PySCF (13 atoms): 12,991 s on 16 vCPUs (Intel Xeon).", "ωB97X-D3(BJ) relaxation of a complex, its vibrations, and single points in four functionals, in PySCF (13 atoms): 2,204 s on 16 vCPUs (AMD EPYC).", "CCSD(T) in a triple-zeta basis, and MP2 in that and a quadruple-zeta one, in PySCF, 3 runs (11 to 13 atoms): 174 to 11,993 s each on 32 vCPUs (AMD EPYC).", "CCSD(T) in a triple-zeta basis, and MP2 in that and a quadruple-zeta one, in PySCF (2 atoms): 20 s on 4 vCPUs (AMD EPYC)."]}